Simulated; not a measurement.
{"series": "Adsorption of imidazole on TiN(111)", "what_changes": "how the surface is ended", "about": "These values are gathered from the members' own records, and the series may have further members that aren't given here. A pair of members is compared in the methods that have both. The methods disagree on it if two put it in opposite orders, each by more than any stated margin, and it's otherwise too close to tell if one is within that margin. Signs are counted likewise. A percentage is null where the mean size is within the margin. Agreement between methods doesn't show that they're right.", "quantities": [{"quantity": "adsorption energy, in eV", "methods_and_checks": ["Plane-wave PAW DFT, with one adsorbate in a periodic slab's cell. A learned potential proposed the poses, r²SCAN+rVV10 relaxed the best, and the other functionals took its lowest structure, which they relaxed again on metals and left as it was elsewhere, so another form may be lower in them. Each value is for the lowest structure found in which the adsorbate stays whole, counted from the clean slab and the free adsorbate, and is negative for binding. A member that reacted in every start, or in effect in its lowest structure, is missing. Reactions weren't searched for and no barrier was calculated, so a member with no remark on a lower product may be only metastable too. Members can also differ in their cell, as each one's coverage shows, and unlike surfaces in their slab's thickness and in how fully they're ended."], "members": [{"member": "TiN(111), with a full layer of NH in the places of the next N", "note": "1.1 per nm²; hydrogen-bonded; its class is unchecked against measurements", "r²SCAN+rVV10": -0.45, "rev-vdW-DF2": -0.37, "vdW-DF2": -0.38}, {"member": "TiN(111), with a full layer of O in the places of the next N", "note": "1.1 per nm²; N bonded to the surface's Ti at 2.09 Å, with 3 Ti–N bonds of the slab opened; its class is unchecked against measurements", "r²SCAN+rVV10": -0.93, "rev-vdW-DF2": -0.84, "vdW-DF2": -1.42}, {"member": "TiN(111), with a full layer of O in the places of the next N, and H on one O in three", "note": "1.1 per nm²; hydrogen-bonded; its class is unchecked against measurements", "r²SCAN+rVV10": -0.8, "rev-vdW-DF2": -0.76, "vdW-DF2": -0.69}], "agreement": {"margin": 0.05, "all methods": {"on_each_member's_sign": {"agree": 3, "disagree": 0}, "on_each_pair's_order": {"agree": 3, "disagree": 0}}, "rev-vdW-DF2 against r²SCAN+rVV10": {"on_each_member's_sign": {"agree": 3, "disagree": 0}, "on_each_pair's_order": {"agree": 3, "disagree": 0}, "mean_difference": 0.07, "mean_absolute_difference_as_percent_of_the_mean_size": 9.6, "mean_absolute_difference_in_changes_between_members_as_percent_of_their_mean_size": 10.4}, "vdW-DF2 against r²SCAN+rVV10": {"on_each_member's_sign": {"agree": 3, "disagree": 0}, "on_each_pair's_order": {"agree": 3, "disagree": 0}, "mean_difference": -0.103, "mean_absolute_difference_as_percent_of_the_mean_size": 30.7, "mean_absolute_difference_in_changes_between_members_as_percent_of_their_mean_size": 125.0}}}]}